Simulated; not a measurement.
{"material": "Fm-3m GeTe(110) on R-3m LaSb₅O₁₂(10-14)", "family": "junctions of semiconductors and insulators", "design": {"substrate": "LaSb5O12", "film": "GeTe Fm-3m", "fit": 1}, "method": "One abrupt interface between two stoichiometric slabs in vacuum, at 0 K, with the film strained to the substrate. Indices are on the axes of each space group's standard setting. Each crystal was relaxed beforehand in r²SCAN+rVV10 in VASP. The learned potential PET-MAD ranked its faces and endings, and with D3 chose the arrangement, and but for magnetic metals and some other magnets set the film's thinning and inner displacements and each slab's far face, which DFT holds as they are. r²SCAN+rVV10 in our DFT code (PAW, 480 eV, dipole correction) relaxed up to 6 Å on each side of the interface, and the same atoms of each slab alone, for up to three pairs of endings. The values are those of the pair with the highest work of separation less the cost of its two cuts, which is the potential's less what the bare slabs gain in DFT. Band edges are those of the unstrained bulk crystals in HSE06, plus any spin–orbit shift from r²SCAN in VASP, lined up by the atoms' potentials in each slab's middle, and followed to the interface along any field there.", "check_against_measurements": {"summary": "The valence offsets were compared with published measurements on 103 pairs, whatever face was measured, and the conduction offsets on 40, many of them derived from measured gaps. They were 0.91 and 0.93 eV off (root mean square). Half of the valence offsets were within 0.38 eV, but 19 missed by over 1 eV, and the worst by 3.9 eV. Sorted afterwards, those with a face that is said to be made neutral by a partly filled plane, or with a warning of a field, did no better than predicting no change, and those with a gap of over 6 eV were about 1.2 eV off. The work and the dipole are unchecked. About a fifth of the library was added after this comparison: most of its magnets, ordered alloys and semimetals, every crystal of over 24 atoms, and those with Pr, Nd or a noble gas.", "properties": {"valence offset": {"bar": "missed, with a mean error in a change of 0.92 eV, against a bar of 0.35 and 1.76 for predicting no change", "least_change_taken_as_resolved": "0.95 eV"}, "conduction offset": {"bar": "missed, with a mean error in a change of 0.70 eV, against a bar of 0.35 and 1.42 for predicting no change", "least_change_taken_as_resolved": "0.95 eV"}}}, "known_limit": "Our DFT code often warns that a k-mesh, which is shifted off Γ, lacks the crystal's symmetry. For 107 bulk crystals with that warning, the HSE06 gaps were within 0.1 eV of VASP's. Its effect on the slabs is untested.", "warnings": ["Spin–orbit coupling may close or invert GeTe's gap, which these edges don't allow for, so they may be out by a few tenths of an eV.", "Nothing tests how far the two crystals would react in time, or whether this interface could be grown. Other faces, endings or oxygen contents can give very different values."], "caution": "Some of these results are doubtful; see the notes after them.", "substrate": {"formula": "LaSb5O12", "space_group": "R-3m", "lattice_lengths_A": [7.285, 7.285, 16.403], "face": "(10-14)", "cells_in_the_ending": 1, "outer_planes_before_relaxing": "O, Sb at 0.7 Å, SbO₃ at 1.2 Å, LaSbO₄ at 2.5 Å (the cut goes through a plane of O₃, and leaves it partly filled, with O)", "on_the_relaxed_bare_face": "each element's outermost atom lies at a depth of 0.0 Å for O, 1.4 Å for Sb and 3.2 Å for La", "hse06_gap_eV": 4.7, "r2scan_rvv10_gap_without_spin_orbit_coupling_eV": 3.91, "spin_orbit_coupling_included": true, "bare_ionisation_energy_eV": 8.21, "bare_electron_affinity_eV": 3.5}, "film": {"formula": "GeTe", "space_group": "Fm-3m", "lattice_lengths_A": [5.945, 5.945, 5.945], "face": "(110)", "cells_in_the_ending": 1, "outer_planes_before_relaxing": "GeTe, GeTe at 2.1 Å", "on_the_relaxed_bare_face": "each element's outermost atom lies at a depth of 0.0 Å for Te and 0.3 Å for Ge", "note": "The lattice lengths are the unstrained crystal's, and the bare levels the strained film's.", "hse06_gap_eV": 0.28, "r2scan_rvv10_gap_without_spin_orbit_coupling_eV": 0.12, "spin_orbit_coupling_included": true, "bare_ionisation_energy_eV": 4.51, "bare_electron_affinity_eV": 4.23}, "fit": "3 cells of GeTe(110) on 1 of LaSb₅O₁₂(10-14), with [1-1-2] along [1-210], in 73.1 Å² and 174 atoms; the film is strained by +0.1% and −2.6% in the plane and +1.1% along its normal", "values": {"valence_offset_eV": 3.56, "conduction_offset_eV": -0.86, "work_of_separation_J_per_m2": 0.85, "shortest_distance_across_A": 1.79, "interface_dipole_eV": -0.14, "alignment": "straddling (type I), with the lower conduction edge in GeTe and the higher valence edge in GeTe"}, "standard_errors": {}, "definitions": {"valence_offset_eV": "The film's valence edge less the substrate's.", "conduction_offset_eV": "The film's conduction edge less the substrate's.", "work_of_separation_J_per_m2": "The energy to part the interface into two relaxed slabs, with the film still strained.", "shortest_distance_across_A": "The shortest distance between an atom of the substrate and one of the film.", "interface_dipole_eV": "How far joining raises the film's levels against the substrate's, from where a common vacuum level puts them."}, "search": ["the learned potential PET-MAD, with D3's dispersion, relaxed 32 placings, and has a work of separation of 0.96 J/m² for this one", "LaSb₅O₁₂ ends, before relaxing and in one cell of its face, in O, Sb at 0.7 Å, SbO₃ at 1.2 Å, LaSbO₄ at 2.5 Å (the cut goes through a plane of O₃, and leaves it partly filled, with O)", "GeTe ends, before relaxing and in one cell of its face, in GeTe, GeTe at 2.1 Å"], "other_endings": [], "bonding": "shortest distance across 1.79 Å (Ge–O, the film's atom first); contacts within 1.17 times their covalent radii and 0.7 Å of both atoms' shortest: Ge–O 4.1 per nm² at 1.79–2.04 Å", "structure": {"cell_A": [[7.285, 0.0, 0.0], [0.0, 10.033, 0.0], [0.0, 0.0, 60.48]], "symbols": "O Sb Sb O O O O O La Sb O O O O O O Sb Sb Sb Sb O O O O O O La Sb O O O O O O Sb Sb Sb Sb O O O O O O La Sb O O O O O O Sb Sb Sb Sb O O O O O O La Sb O O O O O O Sb Sb Sb Sb O O O O O O La Sb O O O O O O Sb Sb Sb Sb O O O O O O La Sb O O O O O Sb Sb O Ge Te Ge Te Ge Te Ge Te Ge Te Ge Te Ge Te Ge Te Ge Te Ge Te Ge Te Ge Te Ge Te Ge Te Ge Te Ge Te Ge Te Ge Te Ge Te Ge Te Ge Te Ge Te Ge Te Ge Te Ge Te Ge Te Ge Te Ge Te Ge Te Ge Te Ge Te Ge Te Ge Te", "substrate_atoms": 108, "positions_from_the_learned_potential_A": [[6.77, 6.85, 7.62], [1.39, 6.34, 7.91], [0.01, 2.06, 8.59], [0.04, 0.13, 8.53], [1.69, 7.93, 8.96], [6.15, 7.58, 8.71], [1.46, 2.24, 9.9], [5.78, 2.18, 9.85], [3.76, 3.84, 10.1], [0.1, 8.7, 9.82], [5.61, 5.07, 9.89], [1.35, 5.14, 9.5], [3.63, 1.2, 10.86], [5.93, 9.45, 10.99], [1.36, 9.51, 11.13], [0.04, 7.25, 11.21], [7.19, 5.26, 11.0], [5.44, 1.25, 11.59], [1.82, 1.32, 11.63], [3.64, 7.37, 12.0], [3.58, 5.37, 12.0], [4.99, 3.12, 12.18], [2.27, 3.16, 12.18], [7.26, 1.45, 12.34], [5.09, 7.43, 13.33], [2.22, 7.48, 13.36], [0.01, 8.92, 13.31], [3.64, 3.92, 13.38], [2.19, 0.46, 13.39], [5.05, 0.38, 13.33], [0.0, 6.42, 14.33], [2.27, 4.72, 14.53], [5.01, 4.72, 14.53], [3.64, 2.5, 14.74], [3.64, 0.52, 14.74], [1.82, 6.57, 15.08], [5.46, 6.57, 15.08], [0.0, 2.58, 15.42], [0.0, 0.6, 15.42], [1.37, 8.41, 15.62], [5.91, 8.41, 15.62], [3.64, 6.71, 15.83], [1.44, 2.69, 16.78], [5.85, 2.69, 16.78], [3.64, 4.2, 16.8], [-0.0, 9.21, 16.8], [5.85, 5.7, 16.82], [1.44, 5.7, 16.82], [3.64, 1.68, 17.77], [5.91, 10.01, 17.97], [1.37, 10.01, 17.97], [-0.0, 7.79, 18.17], [-0.0, 5.81, 18.18], [5.46, 1.82, 18.52], [1.82, 1.82, 18.52], [3.64, 7.87, 18.86], [3.64, 5.89, 18.86], [5.01, 3.67, 19.06], [2.27, 3.67, 19.06], [0.0, 1.97, 19.27], [5.08, 7.98, 20.22], [2.2, 7.98, 20.22], [-0.0, 9.49, 20.24], [3.64, 4.47, 20.24], [2.2, 0.96, 20.25], [5.08, 0.96, 20.25], [-0.0, 6.97, 21.21], [2.27, 5.27, 21.41], [5.01, 5.27, 21.41], [3.64, 3.05, 21.61], [3.64, 1.07, 21.61], [1.82, 7.11, 21.95], [5.46, 7.11, 21.95], [-0.0, 3.13, 22.3], [0.0, 1.15, 22.3], [1.37, 8.96, 22.5], [5.91, 8.96, 22.5], [3.64, 7.26, 22.7], [1.45, 3.25, 23.66], [5.85, 3.23, 23.68], [3.65, 4.75, 23.68], [7.28, 9.76, 23.65], [5.85, 6.24, 23.71], [1.45, 6.22, 23.7], [3.65, 2.19, 24.69], [5.95, 0.49, 24.88], [1.38, 0.52, 24.84], [0.03, 8.31, 25.05], [0.01, 6.32, 25.03], [5.48, 2.34, 25.41], [1.81, 2.39, 25.39], [3.66, 8.44, 26.08], [3.61, 6.46, 25.93], [4.98, 4.17, 25.97], [2.27, 4.21, 25.98], [0.01, 2.49, 26.16], [5.26, 8.49, 27.42], [2.15, 8.69, 27.25], [0.22, 9.86, 26.96], [3.65, 4.97, 27.2], [2.13, 1.51, 27.16], [5.13, 1.48, 27.18], [2.3, 5.61, 28.5], [5.12, 5.61, 28.29], [3.51, 3.4, 28.61], [3.64, 1.38, 28.42], [5.88, 7.28, 28.91], [4.46, 7.83, 30.14], [3.54, 6.5, 52.57], [6.17, 4.71, 52.86], [7.27, 6.46, 50.95], [4.93, 8.05, 50.71], [3.51, 6.51, 48.42], [6.14, 4.73, 48.5], [0.02, 6.42, 46.45], [4.87, 8.09, 46.45], [3.66, 6.42, 44.33], [6.09, 4.74, 44.33], [0.02, 6.42, 42.2], [4.87, 8.09, 42.2], [3.66, 6.42, 40.08], [6.09, 4.74, 40.08], [0.02, 6.42, 37.95], [4.87, 8.09, 37.95], [3.45, 6.43, 35.78], [6.12, 4.77, 35.96], [7.24, 6.51, 33.28], [4.81, 8.13, 33.63], [3.73, 6.7, 31.39], [6.09, 4.75, 31.53], [5.96, 9.84, 52.57], [1.31, 8.06, 52.86], [2.41, 9.8, 50.95], [0.08, 1.36, 50.71], [5.94, 9.85, 48.42], [1.28, 8.07, 48.5], [2.45, 9.76, 46.45], [0.02, 1.4, 46.45], [6.09, 9.76, 44.33], [1.23, 8.09, 44.33], [2.45, 9.76, 42.2], [0.02, 1.4, 42.2], [6.09, 9.76, 40.08], [1.23, 8.09, 40.08], [2.45, 9.76, 37.95], [0.02, 1.4, 37.95], [6.02, 9.94, 35.8], [1.24, 8.09, 35.96], [2.2, 9.8, 33.53], [7.19, 1.42, 33.74], [5.75, 10.01, 31.81], [1.22, 8.22, 31.46], [1.11, 3.15, 52.57], [3.74, 1.37, 52.86], [4.84, 3.11, 50.95], [2.5, 4.7, 50.71], [1.08, 3.16, 48.42], [3.71, 1.38, 48.5], [4.87, 3.07, 46.45], [2.45, 4.74, 46.45], [1.23, 3.07, 44.33], [3.66, 1.4, 44.33], [4.87, 3.07, 42.2], [2.45, 4.74, 42.2], [1.23, 3.07, 40.08], [3.66, 1.4, 40.08], [4.87, 3.07, 37.95], [2.45, 4.74, 37.95], [1.15, 3.25, 35.76], [3.67, 1.4, 35.97], [4.78, 3.34, 33.55], [2.4, 4.8, 33.8], [2.31, 4.42, 29.84], [3.5, 1.58, 31.85]], "relaxed_positions_A": [[6.77, 6.85, 7.62], [1.39, 6.34, 7.91], [0.01, 2.06, 8.59], [0.04, 0.13, 8.53], [1.69, 7.93, 8.96], [6.15, 7.58, 8.71], [1.46, 2.24, 9.9], [5.78, 2.18, 9.85], [3.76, 3.84, 10.1], [0.1, 8.7, 9.82], [5.61, 5.07, 9.89], [1.35, 5.14, 9.5], [3.63, 1.2, 10.86], [5.93, 9.45, 10.99], [1.36, 9.51, 11.13], [0.04, 7.25, 11.21], [7.19, 5.26, 11.0], [5.44, 1.25, 11.59], [1.82, 1.32, 11.63], [3.64, 7.37, 12.0], [3.58, 5.37, 12.0], [4.99, 3.12, 12.18], [2.27, 3.16, 12.18], [7.26, 1.45, 12.34], [5.09, 7.43, 13.33], [2.22, 7.48, 13.36], [0.01, 8.92, 13.31], [3.64, 3.92, 13.38], [2.19, 0.46, 13.39], [5.05, 0.38, 13.33], [0.0, 6.42, 14.33], [2.27, 4.72, 14.53], [5.01, 4.72, 14.53], [3.64, 2.5, 14.74], [3.64, 0.52, 14.74], [1.82, 6.57, 15.08], [5.46, 6.57, 15.08], [0.0, 2.58, 15.42], [0.0, 0.6, 15.42], [1.37, 8.41, 15.62], [5.91, 8.41, 15.62], [3.64, 6.71, 15.83], [1.44, 2.69, 16.78], [5.85, 2.69, 16.78], [3.64, 4.2, 16.8], [0.0, 9.21, 16.8], [5.85, 5.7, 16.82], [1.44, 5.7, 16.82], [3.64, 1.68, 17.77], [5.91, 10.01, 17.97], [1.37, 10.01, 17.97], [0.0, 7.79, 18.17], [0.0, 5.81, 18.18], [5.46, 1.82, 18.52], [1.82, 1.82, 18.52], [3.64, 7.87, 18.86], [3.64, 5.89, 18.86], [5.01, 3.67, 19.06], [2.27, 3.67, 19.06], [0.0, 1.97, 19.27], [5.08, 7.98, 20.22], [2.2, 7.98, 20.22], [0.0, 9.49, 20.24], [3.64, 4.47, 20.24], [2.2, 0.96, 20.25], [5.08, 0.96, 20.25], [0.0, 6.97, 21.21], [2.27, 5.27, 21.41], [5.01, 5.27, 21.41], [3.64, 3.05, 21.61], [3.64, 1.07, 21.61], [1.82, 7.11, 21.95], [5.46, 7.11, 21.95], [0.0, 3.13, 22.3], [0.0, 1.15, 22.3], [1.37, 8.96, 22.5], [5.91, 8.96, 22.5], [3.64, 7.26, 22.7], [1.45, 3.24, 23.64], [5.85, 3.23, 23.66], [3.65, 4.76, 23.7], [7.28, 9.76, 23.65], [5.86, 6.24, 23.69], [1.44, 6.23, 23.69], [3.65, 2.18, 24.68], [5.95, 0.52, 24.86], [1.38, 0.54, 24.82], [0.02, 8.32, 25.03], [0.01, 6.33, 25.03], [5.48, 2.36, 25.41], [1.82, 2.4, 25.39], [3.66, 8.48, 26.05], [3.6, 6.49, 25.89], [4.97, 4.19, 25.94], [2.29, 4.22, 25.94], [0.01, 2.51, 26.13], [5.25, 8.51, 27.38], [2.13, 8.7, 27.2], [0.21, 9.88, 26.96], [3.65, 5.01, 27.18], [2.15, 1.53, 27.15], [5.14, 1.51, 27.17], [2.29, 5.67, 28.43], [5.15, 5.66, 28.2], [3.52, 3.47, 28.59], [3.65, 1.46, 28.43], [5.85, 7.32, 28.91], [4.37, 7.85, 30.06], [3.52, 6.51, 52.49], [6.15, 4.72, 52.78], [7.25, 6.46, 50.87], [4.92, 8.05, 50.63], [3.49, 6.51, 48.34], [6.12, 4.73, 48.42], [0.0, 6.42, 46.37], [4.86, 8.09, 46.37], [3.64, 6.42, 44.25], [6.07, 4.75, 44.25], [0.0, 6.42, 42.12], [4.86, 8.09, 42.12], [3.64, 6.42, 40.0], [6.07, 4.75, 40.0], [0.0, 6.42, 37.87], [4.86, 8.09, 37.87], [3.42, 6.47, 35.73], [6.09, 4.8, 35.86], [7.23, 6.53, 33.25], [4.77, 8.12, 33.52], [3.65, 6.72, 31.3], [6.09, 4.8, 31.47], [5.95, 9.85, 52.49], [1.3, 8.06, 52.78], [2.39, 9.81, 50.87], [0.06, 1.37, 50.63], [5.92, 9.86, 48.34], [1.26, 8.08, 48.42], [2.43, 9.77, 46.37], [0.0, 1.41, 46.37], [6.07, 9.77, 44.25], [1.21, 8.09, 44.25], [2.43, 9.77, 42.12], [0.0, 1.41, 42.12], [6.07, 9.77, 40.0], [1.21, 8.09, 40.0], [2.43, 9.77, 37.87], [0.0, 1.41, 37.87], [5.98, 9.98, 35.74], [1.19, 8.1, 35.86], [2.17, 9.82, 33.51], [7.13, 1.44, 33.64], [5.69, 10.05, 31.75], [1.22, 8.23, 31.45], [1.09, 3.16, 52.49], [3.73, 1.37, 52.78], [4.82, 3.12, 50.87], [2.49, 4.71, 50.63], [1.06, 3.17, 48.34], [3.69, 1.39, 48.42], [4.86, 3.08, 46.37], [2.43, 4.75, 46.37], [1.21, 3.08, 44.25], [3.64, 1.41, 44.25], [4.86, 3.08, 42.12], [2.43, 4.75, 42.12], [1.21, 3.08, 40.0], [3.64, 1.41, 40.0], [4.86, 3.08, 37.87], [2.43, 4.75, 37.87], [1.15, 3.29, 35.71], [3.64, 1.42, 35.87], [4.78, 3.42, 33.51], [2.37, 4.84, 33.74], [2.35, 4.57, 29.85], [3.47, 1.62, 31.85]], "largest_force_eV_per_A": 0.066}, "notes_on_the_results": {"warnings": ["LaSb₅O₁₂'s bare levels, and so the dipole, are those of its partly filled plane, and may be far from a real surface's. So may the line-up, where the crystals hardly bond.", "The joined cell has next to no gap in r²SCAN, so the offsets depend on how the states there are filled.", "The joined cell has rearranged, moving an atom of Ge in GeTe by 2.5 Å, and another search could end elsewhere.", "The crystals have begun to react or mix, and the values include that. These atoms have lost at least half of their shortest bonds to their own crystal, and are bonded to the other: 1 Ge of GeTe (from Te to O).", "Alone, the slab of LaSb₅O₁₂ has rearranged, moving an atom of O by 1.9 Å. Its bare levels are that slab's, and the work is measured against it."]}, "run_times": ["structure search with the learned potential PET-MAD and D3 (174 atoms): 853 s on 16 vCPUs (AMD EPYC).", "r²SCAN+rVV10 potentials and edges of a bulk crystal in our DFT code, 2 runs (2 to 18 atoms): 3 to 7 s each on 16 vCPUs (AMD EPYC).", "HSE06 band edges of a bulk crystal in our DFT code, 2 runs (2 to 18 atoms): 5 to 17 s each on 16 vCPUs (AMD EPYC).", "r²SCAN+rVV10 relaxation of a slab in our DFT code, 3 runs (66 to 174 atoms): 60 to 1,060 s each on 16 vCPUs (AMD EPYC, Intel Xeon).", "r²SCAN+rVV10 single point of a slab in our DFT code, 3 runs (66 to 174 atoms): 40 to 369 s each on 16 vCPUs (AMD EPYC, Intel Xeon)."]}